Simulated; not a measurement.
{"material": "amorphous Al₄₇Sc₃₀Si₂₃ oxide", "family": "silicate, aluminate and oxynitride glasses", "design": {"Al": 47, "Mg": 0, "Sr": 0, "La": 0, "Y": 0, "Sc": 30, "Ta": 0, "Ti": 0, "nitrogen": 0}, "nominal_atomic_percent": {"Al": 17.97, "Sc": 11.47, "Si": 8.79, "O": 61.76}, "method": "One small cell of this glass, which a learned potential quenched from the melt. r²SCAN in the DFT code relaxed the atoms without spin, in a cell whose volume the potential had set, and HSE06 was run on the result. A gap lies between a cell's highest filled and lowest empty levels at Γ, so tail and defect states count. The formation energy is from the elements' crystals and O₂ and N₂ molecules, with no correction. The quench is many orders of magnitude faster than any real melt's, and the glass has no hydrogen or pores, so a deposited film may be denser or lighter. This composition may crystallise or unmix when it is really melted.", "check_against_measurements": "None of these values has been checked against measurements.", "atoms_in_the_cell": {"Al": 14, "O": 50, "Sc": 10, "Si": 7}, "shows_crystalline_order": false, "formation_energy_ev_per_atom": -3.238, "r2scan_gap_ev": 3.952, "hse06_gap_ev": 5.262, "relaxation": {"converged": true, "steps": 8, "energy_change_ev": -0.126, "largest_force_left_ev_per_angstrom": 0.054}, "structure_from_the_learned_potential": {"cubic_cell_side_angstrom": 9.999, "positions_angstrom": {"Al": [[9.184, 6.356, 9.243], [3.448, 5.549, 8.745], [8.893, 3.511, 8.953], [8.895, 9.017, 2.472], [6.438, 9.302, 5.689], [0.639, 2.631, 6.963], [2.817, 1.649, 5.424], [5.982, 3.598, 7.518], [8.193, 3.295, 2.324], [5.858, 0.591, 8.041], [8.023, 0.954, 0.414], [6.218, 5.821, 8.933], [4.277, 8.449, 8.326], [1.299, 7.626, 7.381]], "O": [[4.869, 4.907, 7.887], [8.082, 8.672, 6.231], [3.108, 4.048, 9.756], [3.931, 2.909, 4.862], [3.915, 0.298, 5.185], [5.874, 5.006, 0.875], [6.443, 0.25, 4.091], [0.825, 7.797, 5.655], [0.215, 7.306, 0.351], [9.835, 7.652, 2.97], [6.791, 0.706, 1.567], [4.337, 0.043, 9.114], [2.933, 1.883, 1.092], [5.644, 7.862, 4.979], [3.723, 6.005, 5.173], [6.79, 1.005, 6.431], [5.097, 2.207, 8.093], [9.241, 2.876, 3.741], [1.658, 1.301, 3.984], [2.326, 8.252, 3.583], [7.551, 6.693, 9.837], [7.422, 0.479, 8.872], [4.613, 6.932, 9.211], [9.694, 4.824, 9.858], [7.228, 8.386, 2.439], [1.958, 6.227, 8.23], [3.919, 4.034, 2.382], [5.588, 8.994, 7.276], [9.715, 1.947, 8.423], [8.272, 6.15, 5.218], [9.246, 9.649, 0.795], [6.361, 3.805, 5.809], [7.219, 4.124, 8.644], [8.506, 5.05, 2.356], [0.455, 9.052, 8.401], [2.267, 1.836, 7.174], [6.805, 6.501, 7.263], [8.507, 2.607, 0.727], [1.507, 4.055, 2.012], [1.031, 5.779, 3.943], [9.278, 0.317, 3.467], [1.857, 9.381, 0.764], [1.35, 3.537, 5.46], [9.419, 6.862, 7.591], [9.473, 3.998, 7.107], [5.843, 5.614, 3.314], [2.947, 8.362, 7.176], [6.455, 3.125, 2.849], [9.817, 1.373, 5.852], [4.61, 9.361, 2.346]], "Sc": [[7.104, 6.427, 1.834], [5.737, 5.861, 5.401], [9.545, 4.566, 5.178], [0.316, 5.623, 1.759], [2.745, 4.519, 4.355], [3.324, 1.736, 8.96], [2.782, 0.038, 2.378], [5.785, 2.102, 4.862], [8.826, 0.357, 7.376], [3.678, 8.263, 5.234]], "Si": [[2.803, 3.494, 1.265], [8.162, 7.061, 6.555], [5.51, 4.364, 2.322], [0.539, 8.889, 0.029], [6.149, 9.672, 2.591], [1.006, 7.437, 4.108], [0.029, 1.483, 4.225]]}}, "structure_relaxed_by_dft": {"cubic_cell_side_angstrom": 9.999, "positions_angstrom": {"Al": [[9.178, 6.352, 9.235], [3.448, 5.556, 8.738], [8.885, 3.517, 8.946], [8.874, 9.02, 2.489], [6.392, 9.297, 5.71], [0.653, 2.648, 6.948], [2.827, 1.623, 5.422], [5.972, 3.618, 7.522], [8.195, 3.289, 2.32], [5.852, 0.606, 8.062], [8.03, 0.955, 0.421], [6.211, 5.852, 8.895], [4.284, 8.464, 8.369], [1.303, 7.598, 7.408]], "O": [[4.87, 4.934, 7.866], [8.064, 8.681, 6.22], [3.131, 4.055, 9.756], [3.949, 2.868, 4.852], [3.86, 0.236, 5.187], [5.913, 4.993, 0.886], [6.414, 0.249, 4.114], [0.952, 7.753, 5.644], [0.204, 7.29, 0.357], [9.812, 7.646, 2.97], [6.822, 0.714, 1.601], [4.346, 0.07, 9.138], [2.928, 1.874, 1.073], [5.563, 7.864, 5.027], [3.71, 5.956, 5.189], [6.8, 1.011, 6.444], [5.094, 2.216, 8.076], [9.237, 2.879, 3.752], [1.664, 1.318, 3.969], [2.305, 8.256, 3.549], [7.543, 6.682, 9.84], [7.429, 0.507, 8.873], [4.613, 6.931, 9.222], [9.72, 4.821, 9.824], [7.204, 8.381, 2.469], [1.932, 6.186, 8.25], [3.933, 4.009, 2.376], [5.584, 9.019, 7.311], [9.688, 1.961, 8.396], [8.32, 6.168, 5.224], [9.23, 9.635, 0.808], [6.365, 3.814, 5.816], [7.224, 4.142, 8.629], [8.524, 5.047, 2.325], [0.462, 9.053, 8.421], [2.275, 1.849, 7.17], [6.801, 6.511, 7.238], [8.504, 2.612, 0.721], [1.514, 4.047, 1.976], [1.065, 5.772, 3.889], [9.294, 0.321, 3.468], [1.84, 9.344, 0.791], [1.368, 3.558, 5.458], [9.415, 6.878, 7.591], [9.482, 4.013, 7.087], [5.858, 5.612, 3.305], [2.954, 8.333, 7.235], [6.461, 3.133, 2.865], [9.834, 1.382, 5.847], [4.607, 9.396, 2.312]], "Sc": [[7.105, 6.427, 1.832], [5.706, 5.88, 5.401], [9.56, 4.576, 5.188], [0.338, 5.604, 1.724], [2.758, 4.488, 4.343], [3.33, 1.735, 8.949], [2.768, 0.014, 2.398], [5.833, 2.152, 4.85], [8.779, 0.392, 7.343], [3.583, 8.249, 5.279]], "Si": [[2.817, 3.477, 1.245], [8.164, 7.075, 6.55], [5.515, 4.369, 2.32], [0.525, 8.877, 0.043], [6.138, 9.685, 2.612], [1.006, 7.416, 4.078], [0.043, 1.491, 4.226]]}}, "run_times": ["a learned potential's quench at 7 K/ps in LAMMPS, 4 melts to a run, 4 runs (400 atoms): 3,106 to 4,659 s each on 4 vCPUs (AMD EPYC, Intel Xeon).", "a learned potential's quench of 6 small cells in LAMMPS (81 atoms): 242 s on 4 vCPUs (AMD EPYC).", "r²SCAN relaxation, 6 runs (81 atoms): 39 to 64 s each on 16 vCPUs (Intel Xeon).", "r²SCAN single point, 6 runs (81 atoms): 9 to 17 s each on 16 vCPUs (Intel Xeon).", "HSE06 single point, 6 runs (81 atoms): 10 to 45 s each on 16 vCPUs (AMD EPYC, Intel Xeon)."]}